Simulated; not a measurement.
{"formula": "Sc2Zn15In2", "space_group": "R-3m", "property": "Bader charges", "method": {"name": "r²SCAN, with Bader's analysis of the density", "program": "our DFT code", "known_error": "In our tests on over 100 crystals, our DFT code's and VASP's mean charges of an element differed by 0.01 e in the median, and by about 0.3 e at most, in perchlorates, where our DFT code's match a calculation with all the electrons."}, "notes": ["Sites are numbered by element in the order of the structure's list, and are given only where an element's atoms differ by 0.05 e or more.", "A Bader charge is not an oxidation state: in a salt it's usually smaller, and in an alloy it also counts how the atoms share the space.", "Our own script averages the atoms' charges, and gives any maximum of the density on a bond between two like atoms of a non-metal or metalloid to those atoms.", "Electrons between the atoms, as in an electride, count as an atom's unless the density has a maximum there."], "structure": {"cell": {"a": 9.009, "c": 12.895}, "sites": [["Sc", "6c", 0, 0, 0.3455], ["Zn", "9d", 0.5, 0, 0.5], ["Zn", "18f", 0.3202, 0, 0], ["Zn", "18h", 0.1574, 0.8426, 0.4915], ["In", "6c", 0, 0, 0.1075]], "relaxed_in": "r²SCAN", "starting_structure": "a guess, made by putting other elements into a known structure and scaling its cell"}, "values": {"mean_charges_e": {"Sc": 1.51, "Zn": -0.18, "In": -0.13}, "charges_of_unlike_sites_e": {"Zn1": -0.14, "Zn2": -0.18, "Zn3": -0.21}, "mean_basin_volumes_Å3": {"Sc": 13.0, "Zn": 15.6, "In": 21.0}}, "ground_state": {"method": "r²SCAN", "program": "our DFT code", "energy_above_hull_meV_per_atom": 38, "magnetic_order": "none"}, "run_times": {"this_property": ["Our DFT code, r²SCAN single point with Bader charges (19 atoms, 400 k-points): 24 s on 16 vCPUs (AMD EPYC)."]}}